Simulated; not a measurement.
{"property": "ideal tensile strength", "host": "RhAl", "host_structure": "B2", "load": "tension along [1 1 1]", "series": ["Ideal strengths of B2 RhAl", "The ideal strength of B2 crystals in tension along [1 1 1]"], "definition": "The crystal is stretched along [1 1 1], which is z, with its atoms and the other five stresses relaxed. The x axis is along [1 -1 0]. The ideal strength is the first peak of the true stress against the engineering strain, along a path that keeps the cell's periodicity and the symmetry that the load leaves. It is an upper bound for a crystal with no defects, and real ones usually fail far below it.", "method": "r²SCAN, PBEsol and RPBE each relaxed the crystal and followed its own path, in VASP 6.6.1 (a patched build), in a cell of 2 atoms with 5,488 k-points and Methfessel–Paxton smearing of 0.2 eV. All values are from plane waves to 600 eV and the PAW datasets Rh_sv_GW and Al. Stresses were corrected for the basis's Pulay stress. An optimiser of ours relaxed whatever the load's symmetry leaves free, until what was left should change the stress by about 1% or 0.02 GPa, though a point, even the peak, can be some 6% high where the crystal is about to give way. The highest point was then nudged, within that symmetry, and relaxed again more tightly. A fall of under 2% or 0.12 GPa isn't counted as a peak. The peak is the highest calculated point, so its strain can be off by half a step, and its stress can be about 2% low. The runs had no spin, and at the highest stress a start from parallel moments found no lower state. r²SCAN's path was tested near its highest stress, and further back if it was unstable there. The test took the phonons by finite displacements (Phonopy), at the 16 wavevectors of a supercell of 32 atoms with 200 k-points, and long waves in every direction from the elastic constants under that stress. It misses instabilities at other wavevectors, and any that has healed by that strain. Wavevectors are in the conventional cell's reciprocal vectors. There is no spin–orbit coupling, zero-point motion or temperature.", "known_errors": "On the cases calculated so far, the main method missed its check against published measurements, most of them taken from abstracts or at second hand: the limit in tension should be at least the strength of the best whiskers, nanowires and sheets, and was 2.4 times that at the median of 31 axes. But it was over 10% below in 5, mostly fcc metals along [1 1 0], whose measurements are themselves doubtful. Over all, the order was right in 84% of the pairs whose measurements differ by over 30%. In a sample of cases, a finer k-mesh with less smearing moved most peaks by under 1%, but several metals' by up to 7%. Where a curve pauses, the mesh can also decide whether that pause counts as the first peak, and so change the value severalfold. Single points in a second code, our DFT code, on the same structures gave most peak stresses within 2%, and all over 1 GPa within 6%. A metal's first slope is less certain than its peak. ", "peak_stress_GPa": {"r2SCAN": 23.3, "PBEsol": 22.4, "RPBE": 18.8}, "agreement": "The methods span 4.5 GPa, or 21% of their mean size.", "strain_at_the_peak_percent": {"r2SCAN": 22.5, "PBEsol": 25.0, "RPBE": 25.0}, "how_the_path_ends": {"r2SCAN, PBEsol and RPBE": "The stress passes through a smooth peak."}, "earlier_instability": "In r²SCAN the path becomes unstable at about 16.7% strain and 22.5 GPa, which is 97% of its highest stress, by a soft phonon at q = (0, 0.5, 0.5). Beyond that the crystal would leave this path. It may fail there, or turn into a less symmetric form that carries more, which wasn't followed.", "peak_stress_over_modulus_under_this_load_r2SCAN": 0.075, "unstrained_crystal": {"space_group": "Pm-3m (221)", "conventional_cell_to_which_the_indices_refer": {"r2SCAN": {"a_ang": 2.976}, "PBEsol": {"a_ang": 2.973}, "RPBE": {"a_ang": 3.019}}, "modulus_under_this_load_from_the_elastic_constants_r2SCAN_GPa": 310, "the_same_from_a_parabola_through_the_path's_first_three_points_r2SCAN_GPa": 311, "structure_r2SCAN": {"cell_ang": [[2.105, 1.215, 1.718], [-2.105, 1.215, 1.718], [0.0, -2.43, 1.718]], "atoms_ang": ["Rh 0.000 0.000 0.000", "Al 0.000 0.000 2.578"]}}, "path_r2SCAN": {"columns": ["strain_percent", "stress_GPa", "energy_meV_per_atom", "volume_change_percent", "strain_along_x_percent", "strain_along_y_percent", "the_Rh–Al_bond_that_stretches_most_ang"], "rows": ["0.0 | 0.0 | 0.0 | 0.0 | 0.0 | 0.0 | 2.578", "1.0 | 2.96 | 1.2 | 0.5 | -0.3 | -0.3 | 2.603", "2.5 | 6.83 | 7.3 | 1.2 | -0.6 | -0.6 | 2.642", "5.0 | 12.0 | 26.5 | 2.4 | -1.3 | -1.3 | 2.707", "7.5 | 15.8 | 54.4 | 3.5 | -1.9 | -1.9 | 2.771", "10.0 | 18.7 | 88.5 | 4.6 | -2.5 | -2.5 | 2.835", "12.5 | 20.7 | 127.0 | 5.7 | -3.1 | -3.1 | 2.9", "15.0 | 22.1 | 168.2 | 6.8 | -3.6 | -3.6 | 2.964", "17.5 | 22.7 | 210.7 | 7.8 | -4.2 | -4.2 | 3.029", "20.0 | 23.1 | 253.7 | 8.8 | -4.8 | -4.8 | 3.093", "22.5 | 23.3 | 296.7 | 9.8 | -5.3 | -5.3 | 3.158", "25.0 | 23.2 | 339.4 | 10.8 | -5.8 | -5.8 | 3.222", "27.5 | 23.0 | 381.4 | 11.8 | -6.4 | -6.4 | 3.287", "30.0 | 22.6 | 422.3 | 12.7 | -6.9 | -6.9 | 3.351"]}, "tests_of_stability_r2SCAN": {"columns": ["strain_percent", "lowest_phonon", "stiffness_of_the_softest_long_wave_GPa"], "rows": ["10.0 | 3.13 THz at q = (0, 0.5, 0.5) | 55.4", "15.0 | 1.49 THz at q = (0, 0.5, 0.5) | 27.8", "17.5 | 1.03i THz at q = (0, 0.5, 0.5) | 16.8"]}, "path_PBEsol_strain_percent_and_stress_GPa": "0.0 0.0; 1.0 2.89; 2.5 6.68; 5.0 11.6; 7.5 15.3; 10.0 18.1; 12.5 20.0; 15.0 21.1; 17.5 21.8; 20.0 22.2; 22.5 22.4; 25.0 22.4; 27.5 22.3; 30.0 21.9", "path_RPBE_strain_percent_and_stress_GPa": "0.0 0.01; 1.0 2.5; 2.5 5.77; 5.0 10.0; 7.5 13.2; 10.0 15.5; 12.5 17.0; 15.0 17.9; 17.5 18.4; 20.0 18.7; 22.5 18.8; 25.0 18.8; 27.5 18.7; 30.0 18.3", "at_the_highest_stress_r2SCAN": {"space_group": "R-3m (166)", "stresses_xx_yy_zz_yz_xz_xy_GPa_tension_positive": [0.02, 0.02, 23.3, 0.0, 0.0, 0.0], "bonds_in_the_cell_with_their_lengths_unstrained_and_here_ang": ["2 Rh–Al: 2.58 to 3.16", "3 Rh–Rh: 2.98 to 3.12", "3 Al–Al: 2.98 to 3.12", "6 Rh–Al: 2.58 to 2.53"], "structure": {"cell_ang": [[1.993, 1.151, 2.105], [-1.993, 1.151, 2.105], [0.0, -2.301, 2.105]], "atoms_ang": ["Rh 0.000 0.000 0.000", "Al 0.000 0.000 3.158"]}}, "run_times": ["r²SCAN relaxation of the crystal, in VASP (2 atoms): 193 s on 16 vCPUs (AMD EPYC).", "r²SCAN relaxations along the path, in VASP (2 atoms): 573 s on 16 vCPUs (AMD EPYC).", "r²SCAN single point at the peak, and a trial of moments, in VASP (2 atoms): 128 s on 16 vCPUs (AMD EPYC).", "r²SCAN phonons and stiffness of the unstrained crystal, in VASP (32 atoms): 1,922 s on 32 vCPUs (AMD EPYC).", "r²SCAN phonons and stiffness of the strained crystal, in VASP, 3 runs (32 atoms): 2,954 to 4,320 s each on 32 vCPUs (AMD EPYC, Intel Xeon).", "PBEsol relaxation of the crystal, in VASP (2 atoms): 26 s on 16 vCPUs (Intel Xeon).", "PBEsol relaxations along the path, in VASP (2 atoms): 249 s on 16 vCPUs (AMD EPYC).", "RPBE relaxation of the crystal, in VASP (2 atoms): 26 s on 16 vCPUs (AMD EPYC).", "RPBE relaxations along the path, in VASP (2 atoms): 329 s on 16 vCPUs (AMD EPYC)."]}